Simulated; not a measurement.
{"material": "amorphous Sb₁₉Ge₁₇Ga₁₄S₅₀", "family": "chalcogenide glasses", "design": {"Ge": 17, "As": 0, "Sb": 19, "Si": 0, "Ga": 14, "chalcogens": {"S": 100}}, "nominal_atomic_percent": {"Sb": 19, "Ge": 17, "Ga": 14, "S": 50.0}, "method": "One small cell of this glass, which a learned potential quenched from the melt. r²SCAN-D3 in the DFT code relaxed the atoms without spin, in a cell whose volume the potential had set, and HSE06 was run on the result. A gap lies between a cell's highest filled and lowest empty levels at Γ. The gap without tail states leaves about four orbitals per hundred atoms out of each band. The formation energy is from the elements' crystals, with no correction. The quench is many orders of magnitude faster than any real melt's, and the glass has no hydrogen or pores, so a deposited film may be denser or lighter. This composition may crystallise or unmix when it is really melted. In tests r²SCAN-D3 lowered the potential's resting cells by 20 to 75 meV/atom, so the potential's structures are approximate.", "check_against_measurements": "None of these values has been checked against measurements.", "atoms_in_the_cell": {"Ga": 11, "Ge": 13, "S": 39, "Sb": 15}, "shows_crystalline_order": false, "formation_energy_ev_per_atom": -0.326, "r2scan_gap_ev": 0.568, "r2scan_gap_without_tail_states_ev": 1.637, "hse06_gap_ev": 0.84, "hse06_gap_without_tail_states_ev": 2.031, "relaxation": {"converged": true, "steps": 15, "energy_change_ev": -2.376, "largest_force_left_ev_per_angstrom": 0.031}, "structure_from_the_learned_potential": {"cubic_cell_side_angstrom": 12.575, "positions_angstrom": {"Ga": [[5.801, 0.857, 2.087], [0.051, 3.951, 2.937], [11.332, 7.36, 4.014], [1.293, 9.559, 5.633], [10.169, 9.452, 11.691], [6.023, 2.702, 11.573], [12.275, 10.721, 2.261], [9.939, 12.429, 8.669], [7.016, 1.635, 8.143], [2.764, 6.725, 3.14], [12.371, 3.525, 8.823]], "Ge": [[8.387, 0.309, 11.919], [0.361, 10.56, 8.977], [2.362, 5.853, 10.492], [0.828, 5.829, 6.788], [4.063, 6.71, 12.244], [3.768, 8.8, 9.275], [5.521, 4.294, 1.822], [8.156, 6.55, 2.538], [1.99, 0.827, 2.078], [6.102, 8.879, 6.249], [12.227, 3.726, 12.199], [10.951, 1.513, 3.62], [11.286, 5.909, 10.987]], "S": [[2.455, 11.463, 5.822], [3.912, 1.055, 3.36], [4.233, 3.418, 0.191], [3.067, 8.167, 4.94], [9.542, 7.343, 11.128], [6.714, 8.374, 2.754], [1.435, 3.696, 10.459], [5.089, 8.401, 11.102], [0.527, 8.794, 7.621], [11.514, 1.418, 9.483], [7.823, 12.492, 9.514], [10.716, 5.024, 9.006], [6.013, 0.484, 12.347], [8.272, 9.473, 6.189], [10.711, 10.393, 9.539], [5.783, 3.225, 9.298], [12.142, 9.582, 0.264], [10.131, 6.332, 5.732], [0.681, 1.876, 3.912], [1.281, 4.148, 1.089], [11.907, 9.586, 4.326], [2.817, 7.839, 1.208], [5.4, 9.917, 8.114], [7.429, 6.411, 8.33], [7.98, 3.777, 11.982], [8.212, 10.433, 12.474], [8.811, 2.667, 7.154], [10.731, 12.394, 2.125], [10.213, 7.286, 2.059], [4.402, 5.206, 3.543], [10.476, 3.438, 2.521], [0.567, 7.181, 10.675], [6.896, 2.759, 2.725], [5.726, 0.587, 6.543], [0.708, 3.514, 6.777], [10.456, 12.099, 6.503], [6.981, 11.8, 3.272], [1.883, 11.161, 2.339], [0.664, 5.883, 4.078]], "Sb": [[2.145, 0.421, 11.595], [3.497, 3.056, 7.999], [1.028, 0.088, 7.439], [1.804, 10.185, 11.175], [6.134, 6.128, 6.289], [3.336, 6.298, 7.999], [8.575, 10.086, 2.427], [8.892, 0.987, 5.372], [8.313, 4.919, 4.671], [4.888, 9.951, 4.134], [9.318, 7.863, 7.752], [3.409, 0.293, 8.996], [11.892, 0.985, 11.946], [4.984, 2.647, 5.481], [6.973, 5.856, 0.195]]}}, "structure_relaxed_by_dft": {"cubic_cell_side_angstrom": 12.575, "positions_angstrom": {"Ga": [[6.046, 0.9, 2.306], [0.156, 4.006, 2.829], [11.367, 7.322, 3.86], [1.254, 9.488, 5.434], [10.314, 9.387, 11.82], [6.028, 2.608, 11.751], [12.252, 10.909, 2.246], [9.863, 12.437, 8.821], [7.076, 1.781, 8.523], [2.715, 6.733, 2.996], [12.419, 3.422, 8.832]], "Ge": [[8.51, 0.283, 12.156], [0.356, 10.395, 8.818], [2.388, 5.88, 10.525], [0.536, 6.055, 7.06], [4.155, 6.567, 12.24], [3.747, 8.778, 9.211], [5.5, 4.304, 1.842], [8.129, 6.404, 2.591], [2.185, 1.155, 2.063], [5.985, 8.758, 6.102], [12.382, 3.708, 12.178], [10.969, 1.712, 3.785], [11.414, 5.933, 10.995]], "S": [[1.965, 11.584, 5.505], [4.154, 0.778, 3.636], [4.243, 3.172, 0.397], [3.045, 8.155, 4.82], [9.634, 7.3, 11.154], [6.681, 8.402, 2.426], [1.482, 3.707, 10.461], [5.164, 8.077, 10.822], [0.203, 8.677, 7.337], [11.16, 1.654, 9.71], [7.824, 12.514, 9.781], [11.219, 5.338, 8.802], [6.176, 0.402, 0.051], [8.162, 9.335, 6.0], [10.765, 10.5, 9.702], [5.503, 2.925, 9.567], [12.152, 9.571, 0.434], [10.265, 6.355, 5.707], [0.771, 2.011, 3.841], [1.351, 4.428, 1.006], [11.908, 9.508, 4.161], [3.024, 7.941, 1.18], [5.03, 9.966, 7.756], [7.557, 6.445, 8.312], [8.009, 3.671, 12.012], [8.364, 10.386, 12.573], [8.804, 2.871, 7.541], [10.556, 12.413, 2.351], [10.125, 7.221, 2.015], [4.166, 5.021, 3.539], [10.61, 3.496, 2.345], [0.647, 7.201, 11.162], [6.999, 2.861, 2.824], [6.193, 0.656, 6.666], [0.747, 3.324, 6.798], [9.949, 12.094, 6.631], [7.103, 11.735, 3.463], [1.824, 11.454, 2.145], [0.674, 5.953, 3.99]], "Sb": [[2.387, 0.274, 11.258], [3.162, 3.011, 7.676], [0.602, 0.032, 7.253], [1.933, 9.937, 10.901], [6.017, 6.065, 6.456], [3.121, 6.441, 8.048], [8.71, 10.122, 2.5], [8.649, 1.325, 5.637], [8.315, 5.059, 4.866], [5.027, 9.816, 3.813], [9.33, 7.92, 7.593], [3.111, 0.322, 8.511], [12.247, 0.904, 11.844], [4.959, 2.473, 5.387], [6.999, 5.801, 0.2]]}}, "run_times": ["a learned potential's quench at 0.5 K/ps in LAMMPS, 4 melts to a run, 4 runs (400 atoms): 8,213 to 8,351 s each on 4 vCPUs (AMD EPYC).", "a learned potential's quench of 6 small cells in LAMMPS (80 atoms): 334 s on 4 vCPUs (AMD EPYC).", "r²SCAN-D3 relaxation, 6 runs (78 to 80 atoms): 86 to 287 s each on 16 vCPUs (AMD EPYC, Intel Xeon).", "r²SCAN-D3 single point, 6 runs (78 to 80 atoms): 7 to 19 s each on 16 vCPUs (AMD EPYC, Intel Xeon).", "HSE06 single point, 6 runs (78 to 80 atoms): 17 to 60 s each on 16 vCPUs (AMD EPYC, Intel Xeon)."]}